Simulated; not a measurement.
{"formula": "La2Ni4AgAs3", "space_group": "P-4m2", "property": "orbital make-up of the electronic states", "method": {"name": "r²SCAN, with Löwdin's projections of the states", "program": "our DFT code", "known_error": "In our tests on 61 crystals, our DFT code and VASP agreed within 0.05 eV on a centre and 1 point on a share nine times in ten, but another choice of orbitals often changes a share by 10 to 60% of itself, and typically moves a centre by 0.1 eV, or by 0.3 for an early metal's d and 0.7 for a metal's p."}, "notes": ["Our DFT code projects the states on free atoms' orbitals, made orthogonal by Löwdin's method, and our own script averages over energy, so counts and shares are approximate.", "A shell's centre is the mean energy of the middle 80% of its filled states, over all its element's atoms, and its marks are the means around their 10% and 90% points. Its count includes its share of the bonds, so a formally empty shell has one too.", "Energies are from the Fermi level, and states are counted down to −12 eV, or −17 for La 5d, As 4s and As 4p. A shell may have gaps between its marks, so its centre is a mean and needn't be a level. Weight in a distant band can pull a mark far out, and the centre too.", "Densities of states are of both spins, and are converged to about 5%, except beside narrow peaks and in dips. Those at the Fermi level are averaged over about 0.1 eV, so beside a steep edge they take in its tail.", "The rest of the states lies in shells that aren't named, such as most elements' outer s, or in no orbital, as between the atoms. Most metals' empty p shells aren't projected on, so their neighbours' counts and shares take in part of that weight.", "The d shell of La is wide enough to take in part of the neighbours' states, so its weight in the filled states and at the Fermi level can be too high.", "The f shell of La is empty in the free atom, so its count is mixed in from other states, and its weight in the filled states and at the Fermi level depends much on the projection."], "values": {"filled_shells": {"La 5d": {"electrons_per_atom": 2.3, "centre_eV": -2.89, "lower_mark_eV": null, "upper_mark_eV": -0.4}, "La 4f": {"electrons_per_atom": 0.2, "centre_eV": -1.96, "lower_mark_eV": -5.2, "upper_mark_eV": -0.3}, "Ni 3d": {"electrons_per_atom": 8.9, "centre_eV": -1.75, "lower_mark_eV": -3.5, "upper_mark_eV": -0.7}, "Ag 4d": {"electrons_per_atom": 9.8, "centre_eV": -5.49, "lower_mark_eV": -6.2, "upper_mark_eV": -3.4}, "As 4s": {"electrons_per_atom": 1.6, "centre_eV": -11.7, "lower_mark_eV": -12.1, "upper_mark_eV": -8.4}, "As 4p": {"electrons_per_atom": 3.8, "centre_eV": -3.95, "lower_mark_eV": -5.9, "upper_mark_eV": -1.2}}, "states_at_the_fermi_level_per_eV_per_atom": 0.47, "mean_states_per_eV_per_atom_in_ranges_from_the_fermi_level": {"−1.5 to 0 eV": 1.09, "−0.3 to 0 eV": 0.65, "0 to 0.3 eV": 0.42, "0 to 1.5 eV": 0.38}, "shares_at_the_fermi_level_percent": {"Ni 3d": 50, "La 5d": 19, "As 4p": 18, "La 4f": 3, "As 4s": 1, "Ag 4d": 1, "the rest": 7}, "states_at_the_fermi_level_per_eV_per_atom_of_its_element": {"La 5d": 0.44, "La 4f": 0.079, "Ni 3d": 0.59, "Ag 4d": 0.052, "As 4s": 0.018, "As 4p": 0.29}}, "structure": {"cell": {"a": 4.225, "c": 9.671}, "sites": [["La", "2g", 0, 0.5, 0.24], ["Ni", "1a", 0, 0, 0], ["Ni", "1b", 0.5, 0.5, 0], ["Ni", "2g", 0, 0.5, 0.6317], ["Ag", "1c", 0.5, 0.5, 0.5], ["As", "1d", 0, 0, 0.5], ["As", "2g", 0, 0.5, 0.8743]], "relaxed_in": "r²SCAN", "starting_structure": "a guess, made by putting other elements into a known structure and scaling its cell"}, "ground_state": {"method": "r²SCAN", "program": "our DFT code", "energy_above_hull_meV_per_atom": 78, "magnetic_order": "none"}, "repeats": [{"of": "the analysis of the shells", "report": ["Where the record gives no value, any figure that this repeat has for it isn't a value either.", "Our own script projected VASP's r²SCAN states of our DFT code's structure on free atoms' orbitals, made orthogonal by Löwdin's method, so counts and shares are approximate.", "Filled states per atom, of the shells that this analysis covers, with their centre, and in brackets their mean energies around the 10% and the 90% mark: La 5d, 2.3 electrons at −2.89 eV (−8.44 to −0.44); La 4f, 0.2 electrons at −2.01 eV (−5.23 to −0.29); Ni 3d, 8.9 electrons at −1.75 eV (−3.47 to −0.69); Ag 4d, 9.8 electrons at −5.49 eV (−6.16 to −3.45); As 4s, 1.6 electrons at −11.70 eV (−12.14 to −8.68); As 4p, 3.8 electrons at −3.96 eV (−5.88 to −1.22).", "Energies are from the Fermi level, and states are counted down to −12 eV, or −17 for La 5d, As 4s and As 4p. A shell may have gaps between its marks, and a little weight in a distant band can pull either one far out. The d shell of La is wide enough to take in part of its neighbours' states, so its count can be too high. The f shell of La is empty in the free atom, so what is counted in it is mixed in from other states, and depends much on the projection."]}, {"of": "the analysis of the Fermi level", "report": ["Where the record gives no value, any figure that this repeat has for it isn't a value either.", "Our own script projected VASP's r²SCAN states of our DFT code's structure on free atoms' orbitals, made orthogonal by Löwdin's method, so counts and shares are approximate.", "States at the Fermi level, per eV and per atom of each element: La 5d 0.441, La 4f 0.082, Ni 3d 0.593, Ag 4d 0.052, As 4s 0.017 and As 4p 0.288. So the states there are 19% La 5d, 3% La 4f, 50% Ni 3d, 1% Ag 4d, 1% As 4s, 18% As 4p and 8% in other orbitals. The d shell of La is wide enough to take in part of its neighbours' states, so its share can be too high. The f shell of La is empty in the free atom, so its share depends much on the projection.", "All the states, of both spins, per eV and atom: 0.474 at the Fermi level. Below it they average 0.656 over 0.3 eV and 1.088 over 1.5 eV, and above it 0.419 and 0.375.", "Within 1.5 eV of the Fermi level, and averaged over about 0.1 eV, that density is highest (2.75) at the lower end of that range. It is lowest (0.23) at +1.35 eV."]}], "notes_on_the_results": {"notes": ["Part of La 5d lies far down, among the s bands, which pull its lower mark down to −8.6 eV, so that isn't given as a value.", "Within 1.5 eV of the Fermi level the density of states, per eV and atom and averaged over about 0.1 eV, is highest (2.73) at the lower end of that range. Within 1.5 eV of the Fermi level it is lowest (0.24) at +1.35 eV."]}, "run_times": {"this_property": ["Our DFT code, r²SCAN single point with density of states (10 atoms, 324 k-points, 1,792-point k-mesh for the density of states): 36 s on 16 vCPUs (AMD EPYC)."]}}